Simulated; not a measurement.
{"film": "amorphous In–Si–Zn oxide (In:Si:Zn = 3:1:2)", "defect": "an oxygen vacancy", "series": "Oxygen vacancies in amorphous In–Si–Zn oxide (In:Si:Zn = 3:1:2), from site to site", "method": "Plane-wave PAW DFT in our DFT code, at the one k-point (¼, ¼, ¼) and at the film's own fixed lattice. r²SCAN found the structures, with the middle of a smooth cutoff at 330 eV in the searches and then at 540 eV. HSE06, DD-PBE0 and HISS are single points at those structures, at 510 eV. DD-PBE0 has 1/ε∞ = 0.282 of exact exchange, by the film's calculated ε∞, and HISS is a double range-separated hybrid. An even number of electrons was relaxed without spin, and then tested for a lower magnetic state in r²SCAN, but in the hybrids only at saddles with a narrow gap. \"HSE06, relaxed\" is no single point, but has each structure converged again in HSE06. At each charge DFT relaxed starting structures about the site, and for a full shell that stayed there a learned potential proposed more. The lowest form at the site was taken, which needn't be the lowest in the cell. Where hops were searched, it then settled, step by step, into any lower minimum that it reaches with its electrons kept, either over less than 0.2 eV or, if that minimum is no hop away, by a way no higher than its lowest hop. Values are for the settled form unless they say otherwise. A vacancy lies at that O site of the perfect film which is left over when all O are matched to those by the least movement, so it can move while trapped electrons stay on some of the same metals. An ionised one often settles at another site, and its main level then includes that move. Annealing, which wasn't done, would let an ionised one find lower sites and the glass close up further about it, and so raise its levels. Where no other start held two electrons, some moved metals or an O by 1 to 3 Å to make room for them, and how fast such a form arises is unknown. A hop moves an O or H by over 1.5 Å to another site, or changes what an H is bonded to. It keeps any trapped electrons at every minimum and saddle on its way, and in r²SCAN has a barrier back of at least 0.15 eV. Its barrier is r²SCAN's highest saddle over the start, with no zero-point energy or correction for images. Where it has several, those within 0.1 eV of that one were tested too, and some lower ones, as where its prefactor is large. Its rate adds the waiting time over any of them that lengthens the wait by a quarter or more in some method. An untested one may still be the slowest. A rate is along that one way, and counts no time in any minimum but the start. A hop's end may fall further. A single hop may be undone, so these aren't the activation energies of diffusion. Climbing-image nudged elastic bands (NEBs) ran towards the likeliest neighbouring minima. A saddle was sought at each hump, and any that converged was relaxed down both sides, until saddles, or NEBs with no hump, joined the two ends, or a few rounds had run. The lowest hops found are given, with each sort of end in turn. Rates are from harmonic transition-state theory with quantum modes and no thermal expansion, times Skodje and Truhlar's tunnelling factor for a parabolic barrier. A prefactor is one saddle's rate divided by exp(−barrier/kT), so it includes the zero-point energy, which the barrier leaves out. Every method's rate has r²SCAN's prefactor, in which any other mode within 15 cm⁻¹ of zero counts as 15. The modes are the whole cell's, at the lower cutoff. Structures and charges are r²SCAN's. A metal counts as bonded to O and to H within 2.65 and 2.45 Å for In, 2.15 and 1.95 Å for Si and 2.5 and 2.25 Å for Zn. A bond to O is broken or made if it passes that by 0.15 Å on both sides. Coordinates are in Å from the O, the vacant site, the H or the middle of two H.", "film's_making": "The film is modelled by 6 cubic and periodic cells of 145 atoms, with no surface and no hydrogen of their own. They're fully oxidised (In at +3, Si at +4, Zn at +2), so no cation dopes them, and they have no carriers. A learned potential cooled each from a melt, at 30 K/ps from 1,900 to 700 K, at no pressure. Its cations began mixed at random, and cells so small can't show whether they would separate. r²SCAN relaxed the cells to zero pressure, though a cube keeps a shear stress, mostly of 1 to 2 GPa, and aged them: it put a vacancy (neutral, and +2) or a proton at each O, or a hydride beside each metal atom, relaxed, undid that and relaxed again, and kept forms that were over 0.04 eV lower with no O–O or metal–metal bond. A wider search can still find lower ones. A sputtered or ALD film isn't made so, and its structure may differ.", "known_errors": "A random sample of defects was repeated, across some tens of amorphous oxides of In or Sn with various other cations. At the same structures, 55 r²SCAN barriers differed in VASP by 0.04 eV (root mean square; 5% of their mean). Against the RPA at the same structures, 227 barriers differed by 14% of their mean in r²SCAN, 8% in HSE06, 7% in DD-PBE0 and 18% in HISS (root mean squares). On average r²SCAN's were 7% lower, and HISS's 7% higher. The following tests are of the same methods in amorphous In–Ga–Zn oxides, and not in this film. At 34 sites r²SCAN's search was repeated with twice the effort and another seed. Of their 50 lowest barriers, 37 stayed within 0.05 eV. The rest moved by a median of 24%, and three several-fold, mostly as the defect began in another form. At the full cutoff and with opposite finite differences, 12 hops' r²SCAN prefactors moved by 0.08 of a decade (root mean square; 20%), but the harmonic approximation itself wasn't tested. Converged again in cells eight times as large, in r²SCAN at the lower cutoff, 61 barriers moved by 0.10 eV (root mean square; 12% of their mean), and most where the defect rearranges the film widely. Nine more had saddles whose filled level lay over r²SCAN's conduction edge or within 0.3 eV of it, and at least four of those ionised. Even with their electrons kept at the defect, the nine fell by 25% on average (17% in HSE06 at those structures), and two by over 75%. ", "lab_check": "Nothing that this method gives for defects in this film has been checked against measurements. Against six measured amorphous oxides with Sn or Mg, HSE06's gaps were on average 31% too narrow, and HISS's and DD-PBE0's 12 and 15% off (root mean squares). What follows is of the same method in oxides of In, Ga and Zn alone. We found no measured barrier or rate that is known to be this defect's, so these values are unchecked. Models of films' anneals and transistors' drift that were built on like calculations have missed their tests against measurements.", "cell": {"atoms": "In30 Si10 Zn20 O85", "side_Å": 12.24, "film's_density_g/cm³": 5.81}, "site": "cell 3, site 62 (In2Si), an O that was chosen at random, apart from its cell's others, but its defect then led to a lower form of the cell, in which it needn't be a typical one", "charges": [{"charge": "+2", "start": {"vacant_O_site_in_the_perfect_film,_which_isn't_the_chosen_one": {"its_metals_(and_how_many_O_each_has)": "Zn at 1.95 Å (4 O), In at 2.08 Å (6 O), Zn at 2.11 Å (4 O), In at 2.17 Å (5 O)", "Bader_charge_e": -1.27, "electron's_potential_energy_over_the_mean_at_O_eV": 0.45}}, "search": "18 relaxations at neighbouring places, 78 NEBs and 55 saddles", "hops": [{"hop": "the vacancy moves", "saddles_on_the_way": 5, "at_the_highest": "a rearrangement on the way", "film's_change": {"furthest_move": "O by 2.29 Å", "move_over_0.5_Å": "12 O, 3 Zn, 1 In and 1 Si", "bonds_broken": "5 In–O, 1 Si–O and 7 Zn–O", "bonds_made": "3 In–O, 1 Si–O and 3 Zn–O"}, "saddle": {"its_unstable_mode_moves_most": "O", "moving_O's_metals": "Si at 1.64 Å (4 O), Zn at 1.95 Å (4 O), In at 2.31 Å (5 O)", "atoms_within_3.5_Å_of_the_moving_O_xyz": "O 0.00 0.00 0.00; Si 1.47 -0.72 0.01; Zn -1.43 -0.55 1.21; Si 1.05 1.91 0.26; In -1.15 1.18 -1.63; O 2.23 0.65 0.61; O -0.53 2.40 0.00; O 1.88 -1.16 -1.49; O -0.84 -0.71 -2.52; O 1.84 -1.98 0.92; O 1.48 2.18 -1.28; O -0.31 -0.88 2.80; O -2.76 0.90 1.16; O -2.34 -2.18 1.37", "imaginary_wavenumber_cm⁻¹": 178}, "end": {"metals_about_the_emptied_site": "In2Si"}, "end_over_the_start_eV": {"r²SCAN": 0.63, "HSE06": 0.49, "DD-PBE0": 0.46, "HISS": 0.27, "HSE06, relaxed": 0.45}, "barrier_eV": {"r²SCAN": 0.89, "HSE06": 0.84, "DD-PBE0": 0.85, "HISS": 0.86, "HSE06, relaxed": 0.82}, "barrier's_range_across_methods": {"eV": 0.07, "percent_of_their_mean": 9}, "zero-point_change_eV": 0.0, "rates": {"100 °C": {"prefactor_THz": 11.0, "log10_of_the_rate_per_second": {"r²SCAN": 1.0, "HSE06": 1.7, "DD-PBE0": 1.5, "HISS": 1.4, "HSE06, relaxed": 2.0}, "range_in_decades": 1.0}, "250 °C": {"prefactor_THz": 12.0, "log10_of_the_rate_per_second": {"r²SCAN": 4.5, "HSE06": 5.0, "DD-PBE0": 4.9, "HISS": 4.8, "HSE06, relaxed": 5.2}, "range_in_decades": 0.7}, "400 °C": {"prefactor_THz": 12.0, "log10_of_the_rate_per_second": {"r²SCAN": 6.4, "HSE06": 6.8, "DD-PBE0": 6.7, "HISS": 6.6, "HSE06, relaxed": 7.0}, "range_in_decades": 0.6}}}, {"hop": "the vacancy moves", "saddles_on_the_way": 7, "film's_change": {"furthest_move": "O by 2.27 Å", "move_over_0.5_Å": "26 O, 7 Zn, 4 In and 4 Si", "bonds_broken": "9 In–O, 1 Si–O and 10 Zn–O", "bonds_made": "8 In–O, 1 Si–O and 6 Zn–O"}, "saddle": {"its_unstable_mode_moves_most": "O", "moving_O's_metals": "Zn at 1.92 Å (4 O), In at 2.22 Å (5 O), In at 2.29 Å (6 O), Zn at 2.41 Å (4 O)", "atoms_within_3.5_Å_of_the_moving_O_xyz": "O 0.00 0.00 0.00; Zn 0.93 -0.71 -1.53; In -1.31 1.50 0.98; In -0.17 -1.67 1.56; Zn 1.58 0.40 1.78; O -0.29 0.35 2.45; O 1.80 -2.31 -0.69; O 2.74 0.33 -1.53; O 1.92 -1.45 2.15; Zn -1.16 -2.81 -1.38; In 2.46 2.21 -0.57; O -1.48 1.40 -2.67; O -2.36 -1.91 1.71; O 0.31 -1.04 -3.31", "imaginary_wavenumber_cm⁻¹": 72}, "end": {"metals_about_the_emptied_site": "In2Zn2"}, "end_over_the_start_eV": {"r²SCAN": 0.39, "HSE06": 0.38, "DD-PBE0": 0.38, "HISS": 0.28, "HSE06, relaxed": 0.36}, "barrier_eV": {"r²SCAN": 1.12, "HSE06": 1.21, "DD-PBE0": 1.23, "HISS": 1.22, "HSE06, relaxed": 1.19}, "barrier's_range_across_methods": {"eV": 0.11, "percent_of_their_mean": 9}, "zero-point_change_eV": 0.01, "rates": {"100 °C": {"prefactor_THz": 73.0, "log10_of_the_rate_per_second": {"r²SCAN": -1.2, "HSE06": -2.4, "DD-PBE0": -2.7, "HISS": -2.6, "HSE06, relaxed": -2.2}, "range_in_decades": 1.5}, "250 °C": {"prefactor_THz": 88.0, "log10_of_the_rate_per_second": {"r²SCAN": 3.2, "HSE06": 2.3, "DD-PBE0": 2.1, "HISS": 2.2, "HSE06, relaxed": 2.5}, "range_in_decades": 1.1}, "400 °C": {"prefactor_THz": 96.0, "log10_of_the_rate_per_second": {"r²SCAN": 5.6, "HSE06": 5.0, "DD-PBE0": 4.8, "HISS": 4.8, "HSE06, relaxed": 5.1}, "range_in_decades": 0.8}}}, {"hop": "the vacancy moves", "saddles_on_the_way": 7, "film's_change": {"furthest_move": "O by 2.80 Å", "move_over_0.5_Å": "17 O, 2 In, 5 Zn and 2 Si", "bonds_broken": "9 In–O, 1 Si–O and 8 Zn–O", "bonds_made": "7 In–O, 1 Si–O and 6 Zn–O"}, "saddle": {"its_unstable_mode_moves_most": "In", "moving_O's_metals": "Zn at 1.85 Å (4 O), Zn at 2.01 Å (4 O), In at 2.01 Å (5 O)", "atoms_within_3.5_Å_of_the_moving_O_xyz": "O 0.00 0.00 0.00; Zn 0.40 -1.54 0.95; Zn -0.14 1.22 1.59; In 1.05 0.20 -1.71; O -1.92 1.62 0.95; In -2.67 -0.20 0.33; O -1.64 -1.71 1.30; O 0.60 -0.11 2.81; O 2.90 0.02 -0.57; O 1.43 2.25 -1.68; O 1.35 -1.78 -2.53; O -2.98 1.02 -1.44; O 0.32 3.09 1.57", "imaginary_wavenumber_cm⁻¹": 53}, "end": {"metals_about_the_emptied_site": "InZn2"}, "end_over_the_start_eV": {"r²SCAN": 0.52, "HSE06": 0.53, "DD-PBE0": 0.54, "HISS": 0.52, "HSE06, relaxed": 0.51}, "barrier_eV": {"r²SCAN": 1.13, "HSE06": 1.15, "DD-PBE0": 1.16, "HISS": 1.13, "HSE06, relaxed": 1.13}, "barrier's_range_across_methods": {"eV": 0.03, "percent_of_their_mean": 3}, "zero-point_change_eV": 0.03, "rates": {"100 °C": {"prefactor_THz": 51.0, "log10_of_the_rate_per_second": {"r²SCAN": -1.6, "HSE06": -1.8, "DD-PBE0": -2.0, "HISS": -1.5, "HSE06, relaxed": -1.6}, "range_in_decades": 0.4}, "250 °C": {"prefactor_THz": 67.0, "log10_of_the_rate_per_second": {"r²SCAN": 2.9, "HSE06": 2.7, "DD-PBE0": 2.7, "HISS": 3.0, "HSE06, relaxed": 2.9}, "range_in_decades": 0.3}, "400 °C": {"prefactor_THz": 75.0, "log10_of_the_rate_per_second": {"r²SCAN": 5.4, "HSE06": 5.3, "DD-PBE0": 5.2, "HISS": 5.4, "HSE06, relaxed": 5.4}, "range_in_decades": 0.2}}}]}, {"charge": "0", "start": {"vacant_O_site_in_the_perfect_film": {"its_metals_(and_how_many_O_each_has)": "Si at 1.59 Å (4 O), In at 2.14 Å (6 O), In at 2.44 Å (6 O)", "Bader_charge_e": -1.55, "electron's_potential_energy_over_the_mean_at_O_eV": 0.11}, "trapped_electrons": {"in_a_bond_or_lone_pair_whose_level_is_mixed_with_r²SCAN's_highest_valence_state,_or_lies_under_it": "In with 3 O (and gains 0.67 e), Si with 3 O (and gains 0.75 e)", "closest_of_those_metals": "In–Si at 2.54 Å, against 3.21 in the perfect film"}}, "search": "12 relaxations at neighbouring places, 18 NEBs and 25 saddles", "ionising": "It can give electrons to the conduction band. In r²SCAN the lowest such way found has its top 1.15 eV over the start. That is only an upper bound, and has no rate, since the band lies well over its true edge at this k-point. That way is lower than any hop that was found at this charge, so in r²SCAN it would probably ionise first.", "hops": [{"hop": "the vacancy moves", "saddles_on_the_way": 2, "film's_change": {"furthest_move": "O by 2.17 Å", "move_over_0.5_Å": "4 O, 1 In, 4 Zn and 2 Si", "bonds_broken": "3 In–O, 1 Si–O and 9 Zn–O", "bonds_made": "4 In–O, 2 Si–O and 3 Zn–O"}, "saddle": {"its_unstable_mode_moves_most": "Si", "moving_O's_metals": "Si at 1.61 Å (4 O), In at 2.19 Å (5 O)", "atoms_within_3.5_Å_of_the_moving_O_xyz": "O 0.00 0.00 0.00; Si 0.62 0.23 -1.47; In -0.43 1.35 1.66; O 0.87 -1.23 -2.17; O 1.99 1.13 -1.33; O -2.33 1.06 0.79; O -0.37 0.99 -2.56; O 1.64 1.72 1.54; Si 0.45 -2.57 1.30; In -2.40 1.01 -1.43; O -0.51 -2.96 0.11; Zn 3.02 0.99 0.35; O 2.03 -2.44 1.12; O -2.28 -1.07 -2.35; Zn -3.30 -0.63 0.85", "imaginary_wavenumber_cm⁻¹": 149}, "end": {"trapped_electrons": {"of_the_highest_filled_level": "In with 3 O has 23% (and gains 0.67 e), In with 4 O has 16% (and gains 0.48 e)", "closest_of_those_metals": "In–In at 2.82 Å, against 4.53 in the perfect film"}, "metals_about_the_emptied_site": "InSiZn"}, "end_over_the_start_eV": {"r²SCAN": -0.26, "HSE06": -0.43, "DD-PBE0": -0.48, "HISS": -0.74}, "barrier_eV": {"r²SCAN": 1.65, "HSE06": 1.8, "DD-PBE0": 1.87, "HISS": 2.07, "HSE06, relaxed": 1.77}, "barrier's_range_across_methods": {"eV": 0.41, "percent_of_their_mean": 23}, "zero-point_change_eV": -0.09, "rates": {"100 °C": {"prefactor_THz": 36000.0, "log10_of_the_rate_per_second": {"HSE06": -7.8, "DD-PBE0": -8.7, "HISS": -11.4, "HSE06, relaxed": -7.3}, "range_in_decades": 4.0}, "250 °C": {"prefactor_THz": 31000.0, "log10_of_the_rate_per_second": {"HSE06": -0.9, "DD-PBE0": -1.6, "HISS": -3.4, "HSE06, relaxed": -0.6}, "range_in_decades": 2.9}, "400 °C": {"prefactor_THz": 29000.0, "log10_of_the_rate_per_second": {"HSE06": 3.0, "DD-PBE0": 2.4, "HISS": 1.0, "HSE06, relaxed": 3.2}, "range_in_decades": 2.2}}, "notes": ["At the saddle, in r²SCAN, the highest filled level lies over the conduction edge or within 0.3 eV of it, so in a larger cell the band may take its electrons.", "At the end, relaxing in HSE06 led to another structure, with a move of 0.6 Å, so that has no value.", "Its prefactor is unusually large, as the modes are much softer at the saddle. The harmonic rate may be too high, or another of its saddles may limit it."]}], "notes": ["The search went on past any minimum in which its electrons stayed on the same two metals, or in the same lone pair of a Sn, Sb or Ge, and counted that as its own site."]}], "note_on_the_runs": "A run of rough relaxations has up to four, with the time of all and the steps of the longest.", "run_times": ["rough r²SCAN relaxations of a search, in our DFT code, 9 runs (144 atoms): 267 to 1,718 s each on 4 vCPUs (AMD EPYC, Intel Xeon).", "rough r²SCAN bands, with their saddles and descents, in our DFT code, 96 runs (144 atoms): 134 to 3,678 s each on 4 vCPUs (AMD EPYC, Intel Xeon).", "r²SCAN saddle search and single point, in our DFT code, 5 runs (144 atoms): 150 to 627 s each on 8 vCPUs (AMD EPYC, Intel Xeon).", "single points in HSE06, DD-PBE0, HISS, with the search for lower states, in our DFT code, 8 runs (144 atoms): 35 to 109 s each on one H100.", "HSE06 saddle search and single point, in our DFT code, 4 runs (144 atoms): 28 to 47 s each on one H100.", "r²SCAN relaxation and single point, in our DFT code, 4 runs (144 atoms): 127 to 489 s each on 8 vCPUs (AMD EPYC, Intel Xeon).", "HSE06 relaxation and single point, in our DFT code, 4 runs (144 atoms): 21 to 38 s each on one H100.", "the whole cell's rough r²SCAN force constants, by finite differences, in our DFT code, 6 runs (144 atoms): 117 to 142 s each on one H100.", "single points in r²SCAN, HSE06, DD-PBE0, HISS, with the search for lower states, in our DFT code, 2 runs (144 atoms): 41 to 43 s each on one H100."]}